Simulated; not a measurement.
{"formula": "Y3Au4In7", "space_group": "C2/m", "property": "orbital make-up of the electronic states", "method": {"name": "r²SCAN, with Löwdin's projections of the states", "program": "our DFT code", "known_error": "In our tests on 61 crystals, our DFT code and VASP agreed within 0.05 eV on a centre and 1 point on a share nine times in ten, but another choice of orbitals often changes a share by 10 to 60% of itself, and typically moves a centre by 0.1 eV, or by 0.3 for an early metal's d and 0.7 for a metal's p."}, "notes": ["Our DFT code projects the states on free atoms' orbitals, made orthogonal by Löwdin's method, and our own script averages over energy, so counts and shares are approximate.", "A shell's centre is the mean energy of the middle 80% of its filled states, over all its element's atoms, and its marks are the means around their 10% and 90% points. Its count includes its share of the bonds, so a formally empty shell has one too.", "Energies are from the Fermi level, and states are counted down to −12 eV, or −17 for Y 4d, In 5s and In 5p. A shell may have gaps between its marks, so its centre is a mean and needn't be a level. Weight in a distant band can pull a mark far out, and the centre too.", "Densities of states are of both spins, and are converged to about 5%, except beside narrow peaks and in dips. Those at the Fermi level are averaged over about 0.1 eV, so beside a steep edge they take in its tail.", "The rest of the states lies in shells that aren't named, such as most elements' outer s, or in no orbital, as between the atoms. Most metals' empty p shells aren't projected on, so their neighbours' counts and shares take in part of that weight.", "The d shell of Y is wide enough to take in part of the neighbours' states, so its weight in the filled states and at the Fermi level can be too high.", "These states are calculated without spin–orbit coupling, which would split Au 5d and In 5p."], "structure": {"cell": {"a": 17.129, "b": 4.432, "c": 10.61, "beta": 127.47}, "sites": [["Y", "2a", 0, 0, 0], ["Y", "4i", 0.3079, 0, 0.3003], ["Au", "4i", 0.1269, 0, 0.838], ["Au", "4i", 0.3519, 0, 0.7498], ["In", "2c", 0, 0, 0.5], ["In", "4i", 0.1666, 0, 0.4356], ["In", "4i", 0.3264, 0, 0.9746], ["In", "4i", 0.4908, 0, 0.6971]], "relaxed_in": "r²SCAN", "starting_structure": "a guess, made by putting other elements into a known structure and scaling its cell"}, "values": {"filled_shells": {"Y 4d": {"electrons_per_atom": 2.0, "centre_eV": -2.29, "lower_mark_eV": -6.4, "upper_mark_eV": -0.3}, "Au 5d": {"electrons_per_atom": 9.5, "centre_eV": -5.22, "lower_mark_eV": -6.1, "upper_mark_eV": -4.1}, "In 5s": {"electrons_per_atom": 1.1, "centre_eV": -6.05, "lower_mark_eV": -9.1, "upper_mark_eV": -1.8}, "In 5p": {"electrons_per_atom": 2.3, "centre_eV": -3.33, "lower_mark_eV": -7.5, "upper_mark_eV": -0.6}}, "states_at_the_fermi_level_per_eV_per_atom": 0.32, "mean_states_per_eV_per_atom_in_ranges_from_the_fermi_level": {"−1.5 to 0 eV": 0.46, "−0.3 to 0 eV": 0.37, "0 to 0.3 eV": 0.32, "0 to 1.5 eV": 0.36}, "shares_at_the_fermi_level_percent": {"Y 4d": 42, "In 5p": 37, "In 5s": 6, "Au 5d": 6, "the rest": 9}, "states_at_the_fermi_level_per_eV_per_atom_of_its_element": {"Y 4d": 0.61, "Au 5d": 0.066, "In 5s": 0.041, "In 5p": 0.23}}, "ground_state": {"method": "r²SCAN", "program": "our DFT code", "energy_above_hull_meV_per_atom": 37, "magnetic_order": "none"}, "notes_on_the_results": {"notes": ["Within 1.5 eV of the Fermi level the density of states, per eV and atom and averaged over about 0.1 eV, is highest (0.57) at −1.00 eV. Within 1.5 eV of the Fermi level it is lowest (0.31) at +1.25 eV."]}, "run_times": {"this_property": ["Our DFT code, r²SCAN single point with density of states (14 atoms, 9×9×9 k-mesh, 16×16×16 k-mesh for the density of states): 2.7 min on 16 vCPUs (AMD EPYC)."]}}